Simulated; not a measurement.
{"formula": "SrPd2InSi", "space_group": "P4/nmm", "property": "Bader charges", "method": {"name": "r²SCAN, with Bader's analysis of the density", "program": "our DFT code", "known_error": "In our tests on over 100 crystals, our DFT code's and VASP's mean charges of an element differed by 0.01 e in the median, and by about 0.3 e at most, in perchlorates, where our DFT code's match a calculation with all the electrons."}, "notes": ["Sites are numbered by element in the order of the structure's list, and are given only where an element's atoms differ by 0.05 e or more.", "A Bader charge is not an oxidation state: in a salt it's usually smaller, and in an alloy it also counts how the atoms share the space.", "Our own script averages the atoms' charges, and gives any maximum of the density on a bond between two like atoms of a non-metal or metalloid to those atoms.", "Electrons between the atoms, as in an electride, count as an atom's unless the density has a maximum there."], "structure": {"origin_choice": 2, "cell": {"a": 4.398, "c": 10.656}, "sites": [["Sr", "2c", 0.25, 0.25, 0.2342], ["Pd", "2a", 0.75, 0.25, 0], ["Pd", "2c", 0.25, 0.25, 0.6659], ["In", "2b", 0.75, 0.25, 0.5], ["Si", "2c", 0.25, 0.25, 0.892]], "relaxed_in": "r²SCAN", "starting_structure": "a guess, made by putting other elements into another crystal's structure, and relaxing or resizing it with learned potentials"}, "values": {"mean_charges_e": {"Sr": 1.42, "Pd": -0.93, "In": 0.14, "Si": 0.3}, "charges_of_unlike_sites_e": {"Pd1": -0.8, "Pd2": -1.05}, "mean_basin_volumes_Å3": {"Sr": 18.2, "Pd": 23.0, "In": 22.6, "Si": 16.3}}, "ground_state": {"method": "r²SCAN", "program": "our DFT code", "energy_above_hull_meV_per_atom": 0, "magnetic_order": "none"}, "run_times": {"this_property": ["Our DFT code, r²SCAN single point with Bader charges (10 atoms, 432 k-points): 25 s on 4 vCPUs (AMD EPYC)."]}}